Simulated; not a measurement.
{"formula": "Ra2NH", "space_group": "P-3m1", "property": "Bader charges", "method": {"name": "r²SCAN+rVV10, with Bader's analysis of the density", "program": "our DFT code", "known_error": "In our tests on over 100 crystals, our DFT code's and VASP's mean charges of an element differed by 0.01 e in the median, and by about 0.3 e at most, in perchlorates, where our DFT code's match a calculation with all the electrons."}, "notes": ["A Bader charge is not an oxidation state: in a salt it's usually smaller, and in an alloy it also counts how the atoms share the space.", "Our own script averages the atoms' charges, and gives any maximum of the density on a bond between two like atoms of a non-metal or metalloid to those atoms.", "The values leave out spin–orbit coupling.", "The remaining notes are on the crystal's structure and ground state.", "Nearly all the compounds of Ra from which the hull is built are copies of like elements' compounds, so a missing competing phase is likelier than usual.", "The gap in r²SCAN+rVV10 is typically 20 to 30% too narrow, by our tests."], "structure": {"cell": {"a": 4.019, "c": 7.049}, "sites": [["Ra", "2d", "1/3", "2/3", 0.2249], ["N", "1a", 0, 0, 0], ["H", "1b", 0, 0, 0.5]], "relaxed_in": "r²SCAN+rVV10", "starting_structure": "a guess, made by putting other elements into another crystal's structure, with its cell estimated from like compounds, by learned potentials and a fit to DFT's volumes"}, "values": {"mean_charges_e": {"Ra": 1.3, "N": -1.83, "H": -0.76}, "mean_basin_volumes_Å3": {"Ra": 32.2, "N": 19.3, "H": 14.9}}, "ground_state": {"method": "r²SCAN+rVV10", "program": "our DFT code", "energy_above_hull_meV_per_atom": 0, "magnetic_order": "none"}, "run_times": {"this_property": ["Our DFT code, r²SCAN+rVV10 single point with Bader charges (4 atoms, 450 k-points): 9 s on 4 vCPUs (Intel Xeon)."]}}